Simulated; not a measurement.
{"film": "amorphous In–Ga–Zn oxide (In:Ga:Zn = 1:1:2)", "defect": "one H in an oxygen vacancy", "series": "Single H atoms in oxygen vacancies in amorphous In–Ga–Zn oxide (In:Ga:Zn = 1:1:2), from site to site", "method": "Plane-wave PAW DFT in our DFT code, at the one k-point (¼, ¼, ¼) and at the film's own fixed lattice. r²SCAN found the structures, with the middle of a smooth cutoff at 330 eV in the searches and then at 540 eV. HSE06, DD-PBE0 and HISS are single points at those structures, at 510 eV. DD-PBE0 has 1/ε∞ = 0.28 of exact exchange, by the film's calculated ε∞, and HISS is a double range-separated hybrid. An even number of electrons was relaxed without spin, and then tested for a lower magnetic state in r²SCAN, but in the hybrids only at saddles with a narrow gap. \"HSE06, relaxed\" is no single point, but has each structure converged again in HSE06. At each charge DFT relaxed starting structures about the site, and for a full shell that stayed there a learned potential proposed more. The lowest form at the site was taken, which needn't be the lowest in the cell. Where hops were searched, it then settled, step by step, into any lower minimum that it reaches with its electrons kept, either over less than 0.2 eV or, if that minimum is no hop away, by a way no higher than its lowest hop. Values are for the settled form unless they say otherwise. Only forms with the H on metal were searched, and a hydroxyl beside trapped electrons may lie lower. Further electrons count as the defect's if a metal within 4.2 Å of the H has a good share of them, so their trap may be a new bond beside it. Some starts at −1 moved metals or an O by 1 to 3 Å to make room for one, and how fast such a form arises is unknown. The learned potential followed up only the first round of those starts, and only where that gave a new or lower form. A hop moves an O or H by over 1.5 Å to another site, or changes what an H is bonded to. It keeps any trapped electrons at every minimum and saddle on its way, and in r²SCAN has a barrier back of at least 0.15 eV. Its barrier is r²SCAN's highest saddle over the start, with no zero-point energy or correction for images. Where it has several, those within 0.1 eV of that one were tested too, and some lower ones, as where its prefactor is large. Its rate adds the waiting time over any of them that lengthens the wait by a quarter or more in some method. An untested one may still be the slowest. A rate is along that one way, and counts no time in any minimum but the start. A hop's end may fall further. A single hop may be undone, so these aren't the activation energies of diffusion. Climbing-image nudged elastic bands (NEBs) ran towards the likeliest neighbouring minima. A saddle was sought at each hump, and any that converged was relaxed down both sides, until saddles, or NEBs with no hump, joined the two ends, or a few rounds had run. The lowest hops found are given, with each sort of end in turn. Rates are from harmonic transition-state theory with quantum modes and no thermal expansion, times Skodje and Truhlar's tunnelling factor for a parabolic barrier. A prefactor is one saddle's rate divided by exp(−barrier/kT), so it includes the zero-point energy, which the barrier leaves out. Every method's rate has r²SCAN's prefactor, in which any other mode within 15 cm⁻¹ of zero counts as 15. The modes are the whole cell's, at the lower cutoff. Structures and charges are r²SCAN's. In, Ga and Zn count as bonded to O within 2.65, 2.35 and 2.5 Å, and to H within 2.45, 2.2 and 2.25. A bond to O is broken or made if it passes that by 0.15 Å on both sides. Coordinates are in Å from the O, the vacant site, the H or the middle of two H.", "film's_making": "The film is modelled by 8 cubic, periodic and stoichiometric cells of 162 atoms, with no surface and no hydrogen of their own. A learned potential cooled each from a melt, at 30 K/ps from 1,900 to 700 K, at no pressure. Most compositions were cooled more slowly, but those like this one then tend to crystallise. r²SCAN relaxed the cells to zero pressure, though a cube keeps a shear stress of about 1 GPa, and aged them: it put a vacancy (neutral, and +2) or a proton at each O, or a hydride beside each metal atom, relaxed, undid that and relaxed again, and kept any form that was over 0.04 eV lower with no O–O or metal–metal bond. A wider search can still find lower ones. A sputtered or ALD film isn't made so, and its structure may differ.", "known_errors": "At 34 sites r²SCAN's search was repeated with twice the effort and another seed. Of their 50 lowest barriers, 37 stayed within 0.05 eV. The rest moved by a median of 24%, and three several-fold, mostly as the defect began in another form. At the full cutoff and with opposite finite differences, 12 hops' r²SCAN prefactors moved by 0.08 of a decade (root mean square; 20%), but the harmonic approximation itself wasn't tested. Converged again in cells eight times as large, in r²SCAN at the lower cutoff, 61 barriers moved by 0.10 eV (root mean square; 12% of their mean), and most where the defect rearranges the film widely. Nine more had saddles whose filled level lay over r²SCAN's conduction edge or within 0.3 eV of it, and at least four of those ionised. Even with their electrons kept at the defect, the nine fell by 25% on average (17% in HSE06 at those structures), and two by over 75%. At the same structures, 31 r²SCAN barriers differed in VASP by 0.05 eV (root mean square; 6%). Against the RPA at the same structures, 36 barriers of defects with H were on average 12% lower in r²SCAN, and 7 to 8% in HSE06 and DD-PBE0, while HISS's scattered by 12%. For 24 of bare vacancies, the root mean square difference was 5% in HSE06 and DD-PBE0, 10% in r²SCAN and 14% in HISS.", "lab_check": "We found no measured barrier or rate that is known to be this defect's, so these values are unchecked. Models of films' anneals and transistors' drift that were built on like calculations have missed their tests against measurements.", "cell": {"atoms": "In18 Ga18 Zn36 O90", "side_Å": 12.83, "film's_density_g/cm³": 5.67}, "site": "cell 5, site 118 (InGaZn), an O that was chosen at random, apart from its cell's others", "charges": [{"charge": "+1", "start": {"vacant_O_site_in_the_perfect_film": {"its_metals_(and_how_many_O_each_has)": "Ga at 1.78 Å (4 O), In at 2.05 Å (5 O), Zn at 2.10 Å (5 O)", "Bader_charge_e": -1.28, "electron's_potential_energy_over_the_mean_at_O_eV": 0.52}, "hydrogen_is": "H on metal", "hydrogen": [{"nearest_O_Å": 2.825, "its_metals": "Ga at 1.60 Å (3 O), In at 2.10 Å (4 O)", "Bader_charge_e": -0.42}]}, "search": "36 relaxations at neighbouring places, 25 NEBs and 31 saddles", "hops": [{"hop": "from H on metal to a hydroxyl", "saddles_on_the_way": 1, "H_moves_Å": [2.33], "film's_change": {"furthest_move": "In by 0.32 Å"}, "saddle": {"its_unstable_mode_moves_most": "H", "hydrogen": [{"nearest_O_Å": 1.489, "its_metals": "Ga at 1.82 Å (3 O)", "Bader_charge_e": 0.04}], "atoms_within_3.5_Å_of_the_moving_H_xyz": "H 0.00 0.00 0.00; O 1.28 0.55 -0.52; Ga -1.41 0.52 1.03; Ga 2.05 0.54 1.25; O -0.69 2.27 1.06; In -1.32 -2.66 0.44; O 1.11 0.67 2.80; In 1.07 2.18 -1.92; O 3.01 -0.98 0.88; Zn 3.06 -0.76 -1.00; O -3.33 0.49 0.49", "imaginary_wavenumber_cm⁻¹": 1254}, "end": {"hydrogen_is": "a hydroxyl", "hydrogen": [{"nearest_O_Å": 0.971, "next_O_Å": 2.95, "between_those_O_Å": 2.7, "nearest_O's_metals": "Ga at 2.01 Å (4 O), In at 2.22 Å (5 O), Zn at 2.38 Å (4 O)", "Bader_charge_e": 0.57}], "trapped_electrons": {"of_the_highest_filled_level": "Ga with 3 O has 24% (and gains 0.75 e), In with 4 O has 13% (and gains 0.41 e)", "closest_of_those_metals": "Ga–In at 2.89 Å, against 3.60 in the perfect film"}}, "end_over_the_start_eV": {"r²SCAN": -0.05, "HSE06": -0.07, "DD-PBE0": -0.03, "HISS": 0.12, "HSE06, relaxed": -0.07}, "barrier_eV": {"r²SCAN": 1.23, "HSE06": 1.34, "DD-PBE0": 1.41, "HISS": 1.67, "HSE06, relaxed": 1.34}, "barrier's_range_across_methods": {"eV": 0.44, "percent_of_their_mean": 32}, "zero-point_change_eV": -0.12, "rates": {"100 °C": {"prefactor_THz": 2300.0, "log10_of_the_rate_per_second": {"r²SCAN": -1.2, "HSE06": -2.7, "DD-PBE0": -3.7, "HISS": -7.2, "HSE06, relaxed": -2.7}, "range_in_decades": 5.9, "H's_rate_over_D's": 4.0}, "250 °C": {"prefactor_THz": 610.0, "log10_of_the_rate_per_second": {"r²SCAN": 3.0, "HSE06": 1.9, "DD-PBE0": 1.2, "HISS": -1.3, "HSE06, relaxed": 1.9}, "range_in_decades": 4.2, "H's_rate_over_D's": 2.3}, "400 °C": {"prefactor_THz": 370.0, "log10_of_the_rate_per_second": {"r²SCAN": 5.4, "HSE06": 4.6, "DD-PBE0": 4.0, "HISS": 2.1, "HSE06, relaxed": 4.6}, "range_in_decades": 3.3, "H's_rate_over_D's": 1.9}}}, {"hop": "from H on metal to a hydroxyl", "saddles_on_the_way": 1, "H_moves_Å": [2.34], "film's_change": {"furthest_move": "In by 0.32 Å"}, "saddle": {"its_unstable_mode_moves_most": "H", "hydrogen": [{"nearest_O_Å": 1.482, "its_metals": "Ga at 1.74 Å (3 O)", "Bader_charge_e": 0.04}], "atoms_within_3.5_Å_of_the_moving_H_xyz": "H 0.00 0.00 0.00; O 1.07 0.70 0.75; Ga -1.47 0.74 -0.57; Ga 2.19 0.76 -0.74; O -0.66 2.44 -0.77; O -2.22 1.00 1.15; Zn 0.32 2.71 0.86; O 0.07 -2.88 0.22; In -1.26 -2.44 -1.29; Zn 1.99 -0.03 2.45; O 1.76 0.92 -2.55; Zn -2.75 -1.10 1.34; Zn -0.03 -2.52 2.16; O -1.44 -1.24 2.72; O 3.17 -0.76 -1.03", "imaginary_wavenumber_cm⁻¹": 1227}, "end": {"hydrogen_is": "a hydroxyl", "hydrogen": [{"nearest_O_Å": 0.973, "next_O_Å": 2.65, "between_those_O_Å": 3.27, "nearest_O's_metals": "Ga at 1.92 Å (4 O), Zn at 2.17 Å (4 O), Zn at 2.30 Å (4 O)", "Bader_charge_e": 0.57}], "trapped_electrons": {"of_the_highest_filled_level": "Ga with 3 O has 25% (and gains 0.77 e), In with 4 O has 13% (and gains 0.39 e)", "closest_of_those_metals": "Ga–In at 2.90 Å, against 3.60 in the perfect film"}}, "end_over_the_start_eV": {"r²SCAN": 0.15, "HSE06": 0.12, "DD-PBE0": 0.16, "HISS": 0.31, "HSE06, relaxed": 0.12}, "barrier_eV": {"r²SCAN": 1.33, "HSE06": 1.43, "DD-PBE0": 1.48, "HISS": 1.67, "HSE06, relaxed": 1.43}, "barrier's_range_across_methods": {"eV": 0.34, "percent_of_their_mean": 23}, "zero-point_change_eV": -0.07, "rates": {"100 °C": {"prefactor_THz": 330.0, "log10_of_the_rate_per_second": {"r²SCAN": -3.5, "HSE06": -4.8, "DD-PBE0": -5.5, "HISS": -8.1, "HSE06, relaxed": -4.8}, "range_in_decades": 4.5, "H's_rate_over_D's": 3.4}, "250 °C": {"prefactor_THz": 120.0, "log10_of_the_rate_per_second": {"r²SCAN": 1.2, "HSE06": 0.3, "DD-PBE0": -0.2, "HISS": -2.0, "HSE06, relaxed": 0.3}, "range_in_decades": 3.2, "H's_rate_over_D's": 2.1}, "400 °C": {"prefactor_THz": 80.0, "log10_of_the_rate_per_second": {"r²SCAN": 3.9, "HSE06": 3.2, "DD-PBE0": 2.8, "HISS": 1.4, "HSE06, relaxed": 3.2}, "range_in_decades": 2.5, "H's_rate_over_D's": 1.8}}}, {"hop": "from H on metal to a hydroxyl", "saddles_on_the_way": 3, "H_moves_Å": [2.22], "film's_change": {"furthest_move": "Ga by 0.97 Å", "move_over_0.5_Å": "1 Ga", "bonds_broken": "1 Ga–O", "bonds_made": "1 Ga–O"}, "saddle": {"its_unstable_mode_moves_most": "H", "hydrogen": [{"nearest_O_Å": 1.526, "its_metals": "Ga at 1.70 Å (3 O)", "Bader_charge_e": -0.05}], "atoms_within_3.5_Å_of_the_moving_H_xyz": "H 0.00 0.00 0.00; O -1.44 0.50 -0.07; Ga 1.22 0.64 1.00; Zn -2.00 -1.32 -0.61; O -0.05 0.82 2.37; In 0.68 -2.53 -0.11; O -0.59 -2.00 -1.68; Zn -0.72 -1.18 2.53; O 1.52 2.44 0.54; O -1.11 -2.50 1.11; In -2.14 1.67 1.71; In -2.09 1.78 -1.67; O -0.42 2.96 -1.58", "imaginary_wavenumber_cm⁻¹": 1189}, "end": {"hydrogen_is": "a hydroxyl", "hydrogen": [{"nearest_O_Å": 0.971, "next_O_Å": 2.56, "between_those_O_Å": 2.92, "nearest_O's_metals": "Zn at 2.15 Å (4 O), In at 2.20 Å (5 O), In at 2.31 Å (6 O)", "Bader_charge_e": 0.54}], "trapped_electrons": {"of_the_highest_filled_level": "Ga with 3 O has 25% (and gains 0.80 e), In with 4 O has 13% (and gains 0.37 e)", "closest_of_those_metals": "Ga–In at 2.97 Å, against 3.60 in the perfect film"}}, "end_over_the_start_eV": {"r²SCAN": 0.13, "HSE06": 0.13, "DD-PBE0": 0.17, "HISS": 0.32, "HSE06, relaxed": 0.13}, "barrier_eV": {"r²SCAN": 1.4, "HSE06": 1.5, "DD-PBE0": 1.55, "HISS": 1.74, "HSE06, relaxed": 1.5}, "barrier's_range_across_methods": {"eV": 0.34, "percent_of_their_mean": 22}, "zero-point_change_eV": -0.08, "rates": {"100 °C": {"prefactor_THz": 530.0, "log10_of_the_rate_per_second": {"r²SCAN": -4.1, "HSE06": -5.5, "DD-PBE0": -6.2, "HISS": -8.7, "HSE06, relaxed": -5.5}, "range_in_decades": 4.6, "H's_rate_over_D's": 3.2}, "250 °C": {"prefactor_THz": 200.0, "log10_of_the_rate_per_second": {"r²SCAN": 0.9, "HSE06": -0.1, "DD-PBE0": -0.6, "HISS": -2.4, "HSE06, relaxed": -0.1}, "range_in_decades": 3.3, "H's_rate_over_D's": 2.0}, "400 °C": {"prefactor_THz": 140.0, "log10_of_the_rate_per_second": {"r²SCAN": 3.7, "HSE06": 2.9, "DD-PBE0": 2.6, "HISS": 1.1, "HSE06, relaxed": 2.9}, "range_in_decades": 2.5, "H's_rate_over_D's": 1.7}}}]}], "note_on_the_runs": "A run of rough relaxations has up to four, with the time of all and the steps of the longest.", "run_times": ["rough r²SCAN relaxations of a search, in our DFT code, 9 runs (162 atoms): 198 to 823 s each on 8 vCPUs (AMD EPYC, Intel Xeon).", "rough r²SCAN bands, with their saddles and descents, in our DFT code, 25 runs (162 atoms): 71 to 1,320 s each on 8 vCPUs (AMD EPYC, Intel Xeon).", "r²SCAN saddle search and single point, in our DFT code, 3 runs (162 atoms): 261 to 332 s each on 8 vCPUs (AMD EPYC, Intel Xeon).", "single points in HSE06, DD-PBE0, HISS, with the search for lower states, in our DFT code, 6 runs (162 atoms): 38 to 52 s each on one H200.", "HSE06 saddle search and single point, in our DFT code, 3 runs (162 atoms): 27 to 28 s each on one H200.", "r²SCAN relaxation and single point, in our DFT code, 3 runs (162 atoms): 215 to 276 s each on 8 vCPUs (AMD EPYC).", "HSE06 relaxation and single point, in our DFT code, 3 runs (162 atoms): 23 to 37 s each on one H200.", "the whole cell's rough r²SCAN force constants, by finite differences, in our DFT code, 4 runs (162 atoms): 180 to 199 s each on one H200."]}